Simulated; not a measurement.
{"material": "P-4m2 HgCdTe₂(001) [zincblende (100)] on I4/mmm Ba₂PbO₄(001)", "family": "junctions of semiconductors and insulators", "design": {"substrate": "Ba2PbO4", "film": "HgCdTe2", "fit": 1}, "method": "One abrupt interface between two stoichiometric slabs in vacuum, at 0 K, with the film strained to the substrate. Indices are on the axes of each space group's standard setting. Each crystal was relaxed beforehand in r²SCAN+rVV10 in VASP. The learned potential PET-MAD ranked its faces and endings, and with D3 chose the arrangement, and but for magnetic metals and some other magnets set the film's thinning and inner displacements and each slab's far face, which DFT holds as they are. r²SCAN+rVV10 in our DFT code (PAW, 480 eV, dipole correction) relaxed up to 6 Å on each side of the interface, and the same atoms of each slab alone, for up to three pairs of endings. The values are those of the pair with the highest work of separation less the cost of its two cuts, which is the potential's less what the bare slabs gain in DFT. Band edges are those of the unstrained bulk crystals in HSE06, plus any spin–orbit shift from r²SCAN in VASP, lined up by the atoms' potentials in each slab's middle, and followed to the interface along any field there.", "check_against_measurements": {"summary": "The valence offsets were compared with published measurements on 103 pairs, whatever face was measured, and the conduction offsets on 40, many of them derived from measured gaps. They were 0.91 and 0.93 eV off (root mean square). Half of the valence offsets were within 0.38 eV, but 19 missed by over 1 eV, and the worst by 3.9 eV. Sorted afterwards, those with a face that is said to be made neutral by a partly filled plane, or with a warning of a field, did no better than predicting no change, and those with a gap of over 6 eV were about 1.2 eV off. The work and the dipole are unchecked. About a fifth of the library was added after this comparison: most of its magnets, ordered alloys and semimetals, every crystal of over 24 atoms, and those with Pr, Nd or a noble gas.", "properties": {"valence offset": {"bar": "missed, with a mean error in a change of 0.92 eV, against a bar of 0.35 and 1.76 for predicting no change", "least_change_taken_as_resolved": "0.95 eV"}, "conduction offset": {"bar": "missed, with a mean error in a change of 0.70 eV, against a bar of 0.35 and 1.42 for predicting no change", "least_change_taken_as_resolved": "0.95 eV"}}}, "warnings": ["Spin–orbit coupling may close or invert HgCdTe₂'s gap, which these edges don't allow for, so they may be out by a few tenths of an eV.", "Under this face, HgCdTe₂'s ordered cell has planes with unlike shares of Hg and Cd, where a random alloy's are alike. So its bare levels and the values belong to this ordering and ending, and needn't be the alloy's.", "HgCdTe₂ is a small ordered cell, which stands for a crystal whose mixed atoms are usually disordered. Its gap and band edges may differ from a random one's by a few tenths of an eV.", "Nothing tests how far the two crystals would react in time, or whether this interface could be grown. Other faces, endings or oxygen contents can give very different values."], "caution": "Some of these results are doubtful; see the notes after them.", "substrate": {"formula": "Ba2PbO4", "space_group": "I4/mmm", "lattice_lengths_A": [4.31, 4.31, 13.245], "face": "(001)", "cells_in_the_ending": 1, "outer_planes_before_relaxing": "BaO, PbO₂ at 2.2 Å", "on_the_relaxed_bare_face": "each element's outermost atom lies at a depth of 0.0 Å for O, 0.2 Å for Ba and 2.1 Å for Pb", "hse06_gap_eV": 2.41, "r2scan_rvv10_gap_without_spin_orbit_coupling_eV": 1.74, "spin_orbit_coupling_included": true, "bare_ionisation_energy_eV": 4.84, "bare_electron_affinity_eV": 2.43}, "film": {"formula": "HgCdTe2", "space_group": "P-4m2", "lattice_lengths_A": [4.609, 4.609, 6.555], "face": "(001)", "cells_in_the_ending": 2, "outer_planes_before_relaxing": "Hg, Te₂ at 1.6 Å", "on_the_relaxed_bare_face": "each element's outermost atom lies at a depth of 0.0 Å for Hg, 0.1 Å for Te and 1.7 Å for Cd", "note": "The lattice lengths are the unstrained crystal's, and the bare levels the strained film's.", "hse06_gap_eV": 0.43, "r2scan_rvv10_gap_without_spin_orbit_coupling_eV": 0.29, "spin_orbit_coupling_included": true, "bare_ionisation_energy_eV": 5.15, "bare_electron_affinity_eV": 4.72}, "fit": "4 cells of HgCdTe₂(001) on 5 of Ba₂PbO₄(001), with [010] along [2-10], in 92.9 Å² and 169 atoms; the film is strained by +4.6% and +4.6% in the plane and −6.9% along its normal", "values": {"valence_offset_eV": 1.07, "conduction_offset_eV": -0.91, "work_of_separation_J_per_m2": 0.42, "shortest_distance_across_A": 2.17, "interface_dipole_eV": 1.38, "alignment": "straddling (type I), with the lower conduction edge in HgCdTe₂ and the higher valence edge in HgCdTe₂"}, "standard_errors": {}, "definitions": {"valence_offset_eV": "The film's valence edge less the substrate's.", "conduction_offset_eV": "The film's conduction edge less the substrate's.", "work_of_separation_J_per_m2": "The energy to part the interface into two relaxed slabs, with the film still strained.", "shortest_distance_across_A": "The shortest distance between an atom of the substrate and one of the film.", "interface_dipole_eV": "How far joining raises the film's levels against the substrate's, from where a common vacuum level puts them."}, "search": ["the learned potential PET-MAD, with D3's dispersion, relaxed 32 placings, and has a work of separation of 0.41 J/m² for this one", "Ba₂PbO₄ ends, before relaxing and in one cell of its face, in BaO, PbO₂ at 2.2 Å", "HgCdTe₂(001) is made neutral by a partly filled outer plane, and ends, before relaxing and in 2 cells of its face, in Hg, Te₂ at 1.6 Å", "HgCdTe₂'s indices are on its ordered cell's axes, and its (001) is the (100) face of its parent zincblende"], "other_endings": [], "bonding": "shortest distance across 2.17 Å (Hg–O, the film's atom first); contacts within 1.17 times their covalent radii and 0.7 Å of both atoms' shortest: Hg–O 1.1 per nm² at 2.17 Å, Te–Ba 4.3 per nm² at 3.62–4.04 Å, Hg–Ba 1.1 per nm² at 3.67 Å", "structure": {"cell_A": [[4.31, 8.621, 0.0], [-8.621, 4.31, 0.0], [0.0, 0.0, 56.0]], "symbols": "O Ba Pb O O Ba O O Ba Pb O O Ba O O Ba Pb O O Ba O O Ba Pb O O Ba O O Ba Pb O O Ba O O Ba Pb O O Ba O O Ba Pb O O Ba O O Ba Pb O O Ba O O Ba Pb O O Ba O O Ba Pb O O Ba O O Ba Pb O O Ba O O Ba Pb O O Ba O O Ba Pb O O Ba O O Ba Pb O O Ba O O Ba Pb O O Ba O Hg Te Te Cd Cd Te Te Hg Hg Te Te Cd Cd Te Te Hg Hg Te Te Cd Cd Te Te Hg Hg Te Te Cd Cd Te Te Hg Hg Te Te Cd Cd Te Te Hg Hg Te Te Cd Cd Te Te Hg Hg Te Te Cd Cd Te Te Hg Hg Te Te Cd Cd Te Te Hg", "substrate_atoms": 105, "positions_from_the_learned_potential_A": [[-4.32, 4.31, 6.85], [-2.16, 6.46, 7.06], [-0.0, 8.62, 8.97], [-2.16, 8.62, 8.96], [-0.01, 6.47, 8.96], [-2.16, 6.46, 10.9], [-0.0, 8.63, 11.13], [-2.16, 6.47, 13.43], [-0.0, 8.62, 13.67], [-2.16, 6.47, 15.59], [-0.0, 6.47, 15.59], [-2.16, 8.62, 15.59], [-4.31, 4.31, 17.51], [-2.16, 6.47, 17.75], [-4.12, 4.29, 20.13], [-2.22, 6.43, 20.29], [-4.28, 4.3, 22.34], [-2.18, 4.27, 22.74], [-4.25, 6.44, 22.41], [-1.88, 6.58, 24.23], [0.24, 8.36, 24.26], [-4.32, 8.62, 6.85], [-2.16, 10.77, 7.06], [-4.31, 4.31, 8.97], [-6.47, 4.31, 8.96], [-0.01, 10.78, 8.96], [-2.16, 10.77, 10.9], [-4.31, 4.32, 11.13], [-2.16, 10.78, 13.43], [-4.31, 4.31, 13.67], [-2.16, 10.78, 15.59], [-0.0, 10.78, 15.59], [-6.47, 4.31, 15.59], [-4.31, 8.62, 17.51], [-2.16, 10.78, 17.75], [-4.14, 8.45, 20.04], [-2.09, 10.75, 20.29], [-4.3, 8.62, 22.18], [-2.14, 8.68, 22.43], [-4.31, 10.78, 21.94], [-2.36, 10.87, 24.18], [-4.9, 4.36, 24.53], [-0.01, 0.0, 6.85], [-6.47, 6.46, 7.06], [-4.31, 8.62, 8.97], [2.15, 4.31, 8.96], [-4.32, 6.47, 8.96], [-6.47, 6.46, 10.9], [-4.31, 8.63, 11.13], [-6.47, 6.47, 13.43], [-4.31, 8.62, 13.67], [-6.47, 6.47, 15.59], [-4.31, 6.47, 15.59], [2.16, 4.31, 15.59], [-8.62, 4.31, 17.51], [-6.47, 6.47, 17.75], [0.06, 0.2, 20.0], [-6.44, 6.43, 20.29], [-8.58, 4.33, 22.12], [-6.42, 4.26, 22.07], [0.04, 2.17, 22.45], [-6.41, 6.67, 24.21], [-4.54, 8.8, 24.27], [-0.01, 4.31, 6.85], [2.15, 6.46, 7.06], [-0.0, 0.0, 8.97], [2.15, 8.62, 8.96], [-4.32, 10.78, 8.96], [2.15, 6.46, 10.9], [-0.0, 0.01, 11.13], [2.16, 6.47, 13.43], [4.31, 8.62, 13.67], [2.16, 6.47, 15.59], [-4.31, 10.78, 15.59], [2.16, 8.62, 15.59], [0.0, 4.31, 17.51], [2.16, 6.47, 17.75], [-0.26, 4.17, 20.09], [2.14, 6.48, 20.27], [-0.02, 4.32, 22.22], [-6.47, 8.6, 21.9], [-0.06, 6.48, 21.93], [2.19, 6.47, 24.05], [-4.38, 12.77, 24.22], [-0.01, 8.62, 6.85], [-2.16, 2.15, 7.06], [-0.0, 4.31, 8.97], [-2.16, 4.31, 8.96], [-0.01, 2.16, 8.96], [-2.16, 2.15, 10.9], [-0.0, 4.32, 11.13], [-2.16, 2.16, 13.43], [-0.0, 4.31, 13.67], [-2.16, 2.16, 15.59], [-0.0, 2.16, 15.59], [-2.16, 4.31, 15.59], [0.0, 8.62, 17.51], [-2.16, 2.16, 17.75], [-0.09, 8.83, 20.05], [-2.17, 2.2, 20.28], [0.0, 8.64, 22.18], [2.17, 8.65, 22.05], [-4.27, 2.17, 22.51], [-2.07, 1.8, 24.2], [0.3, 4.59, 24.28], [-1.81, 7.81, 49.15], [-4.17, 9.0, 49.06], [0.55, 6.64, 49.07], [-0.72, 4.59, 47.46], [-5.04, 6.74, 47.47], [1.43, 3.5, 45.94], [3.59, 7.82, 45.94], [-1.8, 7.82, 44.39], [2.51, 5.66, 44.39], [-3.96, 8.89, 42.86], [0.35, 6.74, 42.86], [-0.72, 4.58, 41.34], [-5.03, 6.74, 41.34], [1.43, 3.51, 39.82], [3.59, 7.82, 39.82], [-1.8, 7.82, 38.29], [2.51, 5.66, 38.29], [-3.96, 8.89, 36.76], [0.35, 6.74, 36.76], [-0.72, 4.58, 35.24], [-5.03, 6.74, 35.24], [1.43, 3.51, 33.72], [3.59, 7.82, 33.72], [-1.8, 7.82, 32.19], [2.51, 5.66, 32.19], [-3.94, 8.95, 30.63], [0.36, 6.76, 30.6], [-0.83, 4.57, 29.18], [-5.0, 6.7, 29.24], [1.3, 3.2, 27.69], [3.64, 7.92, 27.48], [2.52, 5.53, 27.62], [0.34, 1.35, 49.15], [-2.01, 2.54, 49.06], [-5.91, 4.49, 49.07], [-2.88, 11.05, 47.46], [1.43, 8.9, 47.47], [-0.73, 9.97, 45.94], [-2.88, 5.67, 45.94], [0.35, 1.35, 44.39], [-3.96, 3.51, 44.39], [-1.8, 2.43, 42.86], [-6.11, 4.58, 42.86], [-2.88, 11.05, 41.34], [1.43, 8.89, 41.34], [-0.72, 9.97, 39.82], [-2.88, 5.66, 39.82], [0.35, 1.35, 38.29], [-3.96, 3.51, 38.29], [-1.8, 2.43, 36.76], [-6.11, 4.58, 36.76], [-2.88, 11.05, 35.24], [1.43, 8.89, 35.24], [-0.72, 9.97, 33.72], [-2.88, 5.66, 33.72], [0.35, 1.35, 32.19], [-3.96, 3.51, 32.19], [-1.83, 2.39, 30.66], [-6.12, 4.55, 30.68], [-2.76, 11.05, 29.05], [1.37, 8.95, 29.03], [-0.73, 10.01, 27.38], [-2.76, 5.95, 27.66], [-4.18, 3.91, 26.54]], "relaxed_positions_A": [[-4.32, 4.31, 6.85], [-2.16, 6.46, 7.06], [-0.0, 8.62, 8.97], [-2.16, 8.62, 8.96], [-0.01, 6.47, 8.96], [-2.16, 6.46, 10.9], [-0.0, 8.63, 11.13], [-2.16, 6.47, 13.43], [0.0, 8.62, 13.67], [-2.16, 6.47, 15.59], [0.0, 6.47, 15.59], [-2.16, 8.62, 15.59], [-4.31, 4.31, 17.51], [-2.16, 6.47, 17.75], [-4.13, 4.3, 20.13], [-2.22, 6.43, 20.3], [-4.29, 4.3, 22.33], [-2.19, 4.26, 22.7], [-4.26, 6.44, 22.4], [-1.87, 6.57, 24.21], [0.24, 8.38, 24.27], [-4.32, 8.62, 6.85], [-2.16, 10.77, 7.06], [-4.31, 4.31, 8.97], [-6.47, 4.31, 8.96], [-0.01, 10.78, 8.96], [-2.16, 10.77, 10.9], [-4.31, 4.32, 11.13], [-2.16, 10.78, 13.43], [-4.31, 4.31, 13.67], [-2.16, 10.78, 15.59], [0.0, 10.78, 15.59], [-6.47, 4.31, 15.59], [-4.31, 8.62, 17.51], [-2.16, 10.78, 17.75], [-4.15, 8.46, 20.05], [-2.09, 10.75, 20.3], [-4.3, 8.62, 22.19], [-2.15, 8.68, 22.41], [-4.31, 10.78, 21.98], [-2.36, 10.88, 24.16], [-4.89, 4.36, 24.54], [-0.01, 0.0, 6.85], [-6.47, 6.46, 7.06], [-4.31, 8.62, 8.97], [2.15, 4.31, 8.96], [-4.32, 6.47, 8.96], [-6.47, 6.46, 10.9], [-4.31, 8.63, 11.13], [-6.47, 6.47, 13.43], [-4.31, 8.62, 13.67], [-6.47, 6.47, 15.59], [-4.31, 6.47, 15.59], [2.16, 4.31, 15.59], [-8.62, 4.31, 17.51], [-6.47, 6.47, 17.75], [0.06, 0.18, 20.0], [-6.44, 6.43, 20.3], [-8.59, 4.33, 22.12], [-6.42, 4.29, 22.1], [0.02, 2.17, 22.4], [-6.42, 6.65, 24.18], [-4.53, 8.79, 24.29], [-0.01, 4.31, 6.85], [2.15, 6.46, 7.06], [-0.0, 0.0, 8.97], [2.15, 8.62, 8.96], [-4.32, 10.78, 8.96], [2.15, 6.46, 10.9], [-0.0, 0.01, 11.13], [2.16, 6.47, 13.43], [4.31, 8.62, 13.67], [2.16, 6.47, 15.59], [-4.31, 10.78, 15.59], [2.16, 8.62, 15.59], [0.0, 4.31, 17.51], [2.16, 6.47, 17.75], [-0.25, 4.19, 20.08], [2.14, 6.49, 20.28], [-0.02, 4.32, 22.22], [-6.47, 8.61, 21.94], [-0.05, 6.48, 21.96], [2.19, 6.46, 24.03], [-4.38, 12.79, 24.22], [-0.01, 8.62, 6.85], [-2.16, 2.15, 7.06], [-0.0, 4.31, 8.97], [-2.16, 4.31, 8.96], [-0.01, 2.16, 8.96], [-2.16, 2.15, 10.9], [-0.0, 4.32, 11.13], [-2.16, 2.16, 13.43], [0.0, 4.31, 13.67], [-2.16, 2.16, 15.59], [0.0, 2.16, 15.59], [-2.16, 4.31, 15.59], [0.0, 8.62, 17.51], [-2.16, 2.16, 17.75], [-0.09, 8.82, 20.05], [-2.16, 2.21, 20.29], [0.0, 8.64, 22.18], [2.17, 8.65, 22.05], [-4.28, 2.18, 22.48], [-2.08, 1.81, 24.19], [0.27, 4.58, 24.29], [-1.81, 7.82, 49.15], [-4.17, 9.0, 49.05], [0.55, 6.64, 49.06], [-0.73, 4.59, 47.46], [-5.04, 6.74, 47.46], [1.43, 3.51, 45.93], [3.59, 7.83, 45.93], [-1.8, 7.82, 44.38], [2.51, 5.66, 44.38], [-3.96, 8.9, 42.85], [0.35, 6.74, 42.85], [-0.73, 4.59, 41.33], [-5.04, 6.74, 41.33], [1.43, 3.51, 39.81], [3.58, 7.82, 39.81], [-1.8, 7.82, 38.28], [2.51, 5.66, 38.28], [-3.96, 8.9, 36.75], [0.35, 6.74, 36.75], [-0.73, 4.59, 35.23], [-5.04, 6.74, 35.23], [1.43, 3.51, 33.71], [3.58, 7.82, 33.71], [-1.8, 7.82, 32.18], [2.51, 5.66, 32.18], [-3.94, 8.94, 30.63], [0.36, 6.76, 30.62], [-0.81, 4.56, 29.18], [-5.0, 6.69, 29.22], [1.3, 3.19, 27.68], [3.65, 7.93, 27.5], [2.54, 5.52, 27.56], [0.34, 1.35, 49.15], [-2.01, 2.54, 49.05], [-5.91, 4.49, 49.06], [-2.88, 11.06, 47.46], [1.43, 8.9, 47.46], [-0.73, 9.97, 45.93], [-2.88, 5.67, 45.93], [0.35, 1.35, 44.38], [-3.96, 3.51, 44.38], [-1.8, 2.43, 42.85], [-6.11, 4.59, 42.85], [-2.88, 11.05, 41.33], [1.43, 8.9, 41.33], [-0.73, 9.97, 39.81], [-2.88, 5.66, 39.81], [0.35, 1.35, 38.28], [-3.96, 3.51, 38.28], [-1.8, 2.43, 36.75], [-6.11, 4.59, 36.75], [-2.88, 11.05, 35.23], [1.43, 8.9, 35.23], [-0.73, 9.97, 33.71], [-2.88, 5.66, 33.71], [0.35, 1.35, 32.18], [-3.96, 3.51, 32.18], [-1.83, 2.39, 30.67], [-6.12, 4.56, 30.69], [-2.77, 11.06, 29.06], [1.38, 8.94, 29.04], [-0.74, 9.97, 27.4], [-2.76, 5.92, 27.65], [-4.2, 3.86, 26.53]], "largest_force_eV_per_A": 0.045}, "notes_on_the_results": {"known_limit": "Our DFT code often warns that a k-mesh, which is shifted off Γ, lacks the crystal's symmetry. For 107 bulk crystals with that warning, the HSE06 gaps were within 0.1 eV of VASP's. Its effect on the slabs is untested. ", "warnings": ["HgCdTe₂'s bare levels, and so the dipole, are those of its partly filled plane, and may be far from a real surface's. So may the line-up, where the crystals hardly bond.", "The joined cell has rearranged, moving an atom of Hg in HgCdTe₂ by 1.5 Å, and another search could end elsewhere.", "Alone, the slab of HgCdTe₂ has rearranged, moving an atom of Hg by 1.3 Å. Its bare levels are that slab's, and the work is measured against it."]}, "run_times": ["structure search with the learned potential PET-MAD and D3 (169 atoms): 397 s on 16 vCPUs (AMD EPYC).", "r²SCAN+rVV10 potentials and edges of a bulk crystal in our DFT code, 2 runs (4 to 7 atoms): 4 to 9 s each on 16 vCPUs (AMD EPYC, Intel Xeon).", "HSE06 band edges of a bulk crystal in our DFT code, 2 runs (4 to 7 atoms): 8 to 12 s each on 16 vCPUs (AMD EPYC, Intel Xeon).", "r²SCAN+rVV10 relaxation of a slab in our DFT code, 3 runs (64 to 169 atoms): 131 to 1,085 s each on 16 vCPUs (Intel Xeon).", "r²SCAN+rVV10 single point of a slab in our DFT code, 3 runs (64 to 169 atoms): 39 to 226 s each on 16 vCPUs (AMD EPYC, Intel Xeon)."]}